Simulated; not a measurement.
{"series": "Adsorption of the hydrides of Si, P, S and Cl on hydroxylated rutile SnO₂(110), with 4.7 terminal OH and 4.7 bridging OH per nm²", "what_changes": "the element", "about": "These values are gathered from the members' own records, and the series may have further members that aren't given here. A pair of members is compared in the methods that have both. The methods disagree on it if two put it in opposite orders, each by more than any stated margin, and it's otherwise too close to tell if one is within that margin. Signs are counted likewise. A percentage is null where the mean size is within the margin. Agreement between methods doesn't show that they're right.", "quantities": [{"quantity": "adsorption energy, in eV", "methods_and_checks": ["Plane-wave PAW DFT, with one adsorbate in a periodic slab's cell. A learned potential proposed the poses, r²SCAN+rVV10 relaxed the best, and the other functionals took its lowest structure, which they relaxed again on metals and left as it was elsewhere, so another form may be lower in them. Each value is for the lowest structure found in which the adsorbate stays whole, counted from the clean slab and the free adsorbate, and is negative for binding. A member that reacted in every start, or in effect in its lowest structure, is missing. Reactions weren't searched for and no barrier was calculated, so a member with no remark on a lower product may be only metastable too. Members can also differ in their cell, as each one's coverage shows, and unlike surfaces in their slab's thickness and in how fully they're ended."], "members": [{"member": "SiH4", "note": "0.8 per nm²; no bond to the surface; its class is unchecked against measurements", "r²SCAN+rVV10": -0.25, "rev-vdW-DF2": -0.21, "RPBE-D3": -0.22, "HSE06-D3": -0.31, "ωB97M-V": -0.27}, {"member": "PH3", "note": "0.8 per nm²; no bond to the surface; its class is unchecked against measurements", "r²SCAN+rVV10": -0.3, "rev-vdW-DF2": -0.29, "RPBE-D3": -0.26, "HSE06-D3": -0.37, "ωB97M-V": -0.28}, {"member": "H2S", "note": "0.8 per nm²; hydrogen-bonded; its class is unchecked against measurements", "r²SCAN+rVV10": -0.37, "rev-vdW-DF2": -0.36, "RPBE-D3": -0.35, "HSE06-D3": -0.42, "ωB97M-V": -0.32}, {"member": "HCl", "note": "0.8 per nm²; hydrogen-bonded; the search also met a lower product of a reaction, at -0.81 eV in r²SCAN+rVV10; its class is unchecked against measurements", "r²SCAN+rVV10": -0.54, "rev-vdW-DF2": -0.47, "RPBE-D3": -0.41, "HSE06-D3": -0.55, "ωB97M-V": -0.4}], "agreement": {"margin": 0.05, "all methods": {"on_each_member's_sign": {"agree": 4, "disagree": 0}, "on_each_pair's_order": {"agree": 3, "disagree": 0, "too_close_to_tell": 3}}, "rev-vdW-DF2 against r²SCAN+rVV10": {"on_each_member's_sign": {"agree": 4, "disagree": 0}, "on_each_pair's_order": {"agree": 5, "disagree": 0, "too_close_to_tell": 1}, "mean_difference": 0.0325, "mean_absolute_difference_as_percent_of_the_mean_size": 8.9, "mean_absolute_difference_in_changes_between_members_as_percent_of_their_mean_size": 22.3}, "RPBE-D3 against r²SCAN+rVV10": {"on_each_member's_sign": {"agree": 4, "disagree": 0}, "on_each_pair's_order": {"agree": 5, "disagree": 0, "too_close_to_tell": 1}, "mean_difference": 0.055, "mean_absolute_difference_as_percent_of_the_mean_size": 15.1, "mean_absolute_difference_in_changes_between_members_as_percent_of_their_mean_size": 36.2}, "HSE06-D3 against r²SCAN+rVV10": {"on_each_member's_sign": {"agree": 4, "disagree": 0}, "on_each_pair's_order": {"agree": 4, "disagree": 0, "too_close_to_tell": 2}, "mean_difference": -0.0475, "mean_absolute_difference_as_percent_of_the_mean_size": 13.0, "mean_absolute_difference_in_changes_between_members_as_percent_of_their_mean_size": 20.2}, "ωB97M-V against r²SCAN+rVV10": {"on_each_member's_sign": {"agree": 4, "disagree": 0}, "on_each_pair's_order": {"agree": 3, "disagree": 0, "too_close_to_tell": 3}, "mean_difference": 0.0475, "mean_absolute_difference_as_percent_of_the_mean_size": 15.8, "mean_absolute_difference_in_changes_between_members_as_percent_of_their_mean_size": 54.3}}}]}